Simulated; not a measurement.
{"step": "Ru(CH2CHCH2)* → Ru* + CH2CHCH2*", "face": "Ru(0001)", "method": "r²SCAN+rVV10 single points in two plane-wave PAW programs, our DFT code and VASP 6.6.1 (at 600 eV, mostly on its GW or hard potentials, with real-space projectors and from a rough start in RPBE), on a saddle and the minima on its two sides, as rev-vdW-DF2 made them from a learned potential's path. They share the slab of 64 atoms, the k-mesh and the smearing. Both values are without spin, so that they can be compared. rev-vdW-DF2 found no moment at the saddle, though r²SCAN may have a lower, magnetic state. The minima needn't be the lowest states of the reactants and products, and a star marks what is adsorbed. This tests the programs, and says nothing of the functional's own error.", "bonded": {"before": "Ru to 3 Ru; C to 2 Ru; H to 1 Ru; C to 1 Ru (×2)", "top": "Ru to 3 Ru; C to 2 Ru; C to 1 Ru (×2)", "after": "Ru to 3 Ru; C to 2 Ru (×2); C to 1 Ru"}, "top_above_the_minimum_before_it_eV": {"our DFT code": 0.136, "VASP": 0.137, "difference": "0.001 eV, 0.7% of their mean size"}, "top_above_the_minimum_after_it_eV": {"our DFT code": -0.006, "VASP": -0.007, "difference": "0.001 eV, of values near zero"}, "run_times": ["r²SCAN+rVV10 single point on a slab in our DFT code, with a search for lower electronic states, 3 runs (73 atoms): 173 to 341 s each on 16 vCPUs (AMD EPYC, Intel Xeon)."]}